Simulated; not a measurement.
{"series": "Pairs of a vacancy of Ga with a defect between the sites in wurtzite GaN, at the charge -1", "what_changes": "the partner", "about": "These values are gathered from the members' own records, and the series may have further members that aren't given here. A pair of members is compared in the methods that have both. The methods disagree on it if two put it in opposite orders, each by more than any stated margin, and it's otherwise too close to tell if one is within that margin. Signs are counted likewise. A percentage is null where the mean size is within the margin. Agreement between methods doesn't show that they're right.", "quantities": [{"quantity": "the relaxation volume with the Fermi level tied to the valence band's edge, in Å³", "methods_and_checks": ["Plane-wave PAW DFT, from supercells' stresses, with each method on its own lattice. Against measurements, and as a share of their mean size, HSE06 missed the volumes of 12 dopants in Si, Ge, GaAs and diamond by 20% on average, the pressure shifts of 16 levels in Si, Ge, GaAs and InP by 19%, and the traceless dipoles of 6 defects in Si and diamond by 26%, with every clear sign right. Most of those levels' shifts are largely the band's own. No other host was checked, and so no oxide or nitride."], "members": [{"member": "an interstitial F", "HSE06": 7.8, "DD-r²SCAN": 7.3, "r²SCAN": 6.9}, {"member": "an interstitial H", "HSE06": 2.5, "DD-r²SCAN": 2.2, "r²SCAN": 1.5}], "agreement": {"margin": 0.7, "all methods": {"on_each_member's_sign": {"agree": 2, "disagree": 0}, "on_each_pair's_order": {"agree": 1, "disagree": 0}}, "DD-r²SCAN against HSE06": {"on_each_member's_sign": {"agree": 2, "disagree": 0}, "on_each_pair's_order": {"agree": 1, "disagree": 0}, "mean_difference": -0.4, "mean_absolute_difference_as_percent_of_the_mean_size": 7.8, "mean_absolute_difference_in_changes_between_members_as_percent_of_their_mean_size": 3.8}, "r²SCAN against HSE06": {"on_each_member's_sign": {"agree": 2, "disagree": 0}, "on_each_pair's_order": {"agree": 1, "disagree": 0}, "mean_difference": -0.95, "mean_absolute_difference_as_percent_of_the_mean_size": 18.4, "mean_absolute_difference_in_changes_between_members_as_percent_of_their_mean_size": 1.9}}}]}